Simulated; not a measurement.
{"series": "Single impacts of He on bare W(100), along the normal, aimed at point 16 of an evenly scattered sequence", "what_changes": "the impact's energy", "about": "These values are gathered from the members' own records, and the series may have further members that aren't given here. A pair of members is compared in the methods that have both. The methods disagree on it if two put it in opposite orders, each by more than any stated margin, and it's otherwise too close to tell if one is within that margin. Signs are counted likewise. A percentage is null where the mean size is within the margin. Agreement between methods doesn't show that they're right.", "quantities": [{"quantity": "the share of its energy that the projectile takes away, in %", "methods_and_checks": ["Each value is from one trajectory of a neutral atom into a slab at rest, by Born–Oppenheimer dynamics in VASP in the functional that is named. In r²SCAN this method passed our check against measured scattering and trapping of noble gases on Pt and W, which doesn't test damage or sputtering. The periodic cells are small, which can change what leaves and the damage. Such cells were tested against much larger ones with Ar, on a learned potential. Where either cell lost an atom off its top, both lost as many in about 70%. The counts of broken bonds differed by 28% of their mean. Bonds are judged by distance."], "members": [{"member": "8 eV", "note": "In r²SCAN: The He is reflected, and keeps 7.50 eV (93.8% of its energy). Nothing else leaves within 97 fs. No bond is left broken or new.", "r²SCAN": 93.8}, {"member": "15 eV", "note": "In r²SCAN: The He is reflected, and keeps 14.07 eV (93.8% of its energy). Nothing else leaves within 91 fs. No bond is left broken or new.", "r²SCAN": 93.8}, {"member": "25 eV", "note": "In r²SCAN: The He is reflected, and keeps 23.54 eV (94.2% of its energy). Nothing else leaves within 93 fs. No bond is left broken or new.", "r²SCAN": 94.2}]}, {"quantity": "the projectile's greatest depth beneath the host's highest atom, in Å", "methods_and_checks": ["Each value is from one trajectory of a neutral atom into a slab at rest, by Born–Oppenheimer dynamics in VASP in the functional that is named. In r²SCAN this method passed our check against measured scattering and trapping of noble gases on Pt and W, which doesn't test damage or sputtering."], "members": [{"member": "8 eV", "r²SCAN": -1.14}, {"member": "15 eV", "r²SCAN": -0.99}, {"member": "25 eV", "r²SCAN": -0.87}]}, {"quantity": "the greatest kinetic energy of any of the slab's atoms, in eV", "methods_and_checks": ["Each value is from one trajectory of a neutral atom into a slab at rest, by Born–Oppenheimer dynamics in VASP in the functional that is named. In r²SCAN this method passed our check against measured scattering and trapping of noble gases on Pt and W, which doesn't test damage or sputtering."], "members": [{"member": "8 eV", "r²SCAN": 0.49}, {"member": "15 eV", "r²SCAN": 0.93}, {"member": "25 eV", "r²SCAN": 1.51}]}, {"quantity": "the potential energy at the step with the greatest force on the projectile, in eV", "methods_and_checks": ["Single points in VASP on structures from one r²SCAN trajectory for each member, counted from the slab at rest and the projectile far away. All the methods share those structures, and what an impact leaves is partly chance, so their agreement doesn't make a jump between members a trend. No such energy has been checked against a measurement."], "members": [{"member": "8 eV", "r²SCAN": 7.33, "r²SCAN+rVV10": 7.3, "PBEsol": 7.02, "RPBE": 7.7}, {"member": "15 eV", "r²SCAN": 13.16, "r²SCAN+rVV10": 13.12, "PBEsol": 12.77, "RPBE": 13.54}, {"member": "25 eV", "r²SCAN": 21.18, "r²SCAN+rVV10": 21.15, "PBEsol": 20.73, "RPBE": 21.59}], "agreement": {"margin": 0.2, "all methods": {"on_each_member's_sign": {"agree": 3, "disagree": 0}, "on_each_pair's_order": {"agree": 3, "disagree": 0}}, "r²SCAN+rVV10 against r²SCAN": {"on_each_member's_sign": {"agree": 3, "disagree": 0}, "on_each_pair's_order": {"agree": 3, "disagree": 0}, "mean_difference": -0.0333, "mean_absolute_difference_as_percent_of_the_mean_size": 0.2, "mean_absolute_difference_in_changes_between_members_as_percent_of_their_mean_size": 0.1}, "PBEsol against r²SCAN": {"on_each_member's_sign": {"agree": 3, "disagree": 0}, "on_each_pair's_order": {"agree": 3, "disagree": 0}, "mean_difference": -0.383, "mean_absolute_difference_as_percent_of_the_mean_size": 2.8, "mean_absolute_difference_in_changes_between_members_as_percent_of_their_mean_size": 1.0}, "RPBE against r²SCAN": {"on_each_member's_sign": {"agree": 3, "disagree": 0}, "on_each_pair's_order": {"agree": 3, "disagree": 0}, "mean_difference": 0.387, "mean_absolute_difference_as_percent_of_the_mean_size": 2.8, "mean_absolute_difference_in_changes_between_members_as_percent_of_their_mean_size": 0.3}}}]}